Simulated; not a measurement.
{"formula": "La2CuP2O", "space_group": "C2/m", "property": "band gap", "method": {"name": "HSE06, without phonons or spin–orbit coupling, but for the values that name the coupling", "program": "dft", "known_error": "In our tests on 80 compounds of Cu or Ag, HSE06 missed the measured gap by 0.35 eV on average, and was usually too narrow."}, "notes": ["HSE06's band edges were sought on its k-mesh, at points where the ground state's bands lie at or near their edges, and where its own levels pointed to a narrower gap. So a place that symmetry doesn't fix is usually taken from those bands, and is only rough.", "The change that spin–orbit coupling makes to the gap is from HSE06 made self-consistent with it.", "Coordinates of k are in the reciprocal axes of the conventional cell."], "structure": {"cell": {"a": 15.122, "b": 4.153, "c": 10.043, "beta": 129.88}, "sites": [["La", "4i", 0.1287, 0, 0.4516], ["La", "4i", 0.173, 0, 0.1131], ["Cu", "4i", 0.4056, 0, 0.1897], ["P", "4i", 0.1437, 0, 0.7737], ["P", "4i", 0.4651, 0, 0.8632], ["O", "4i", 0.2776, 0, 0.424]], "relaxed_in": "r²SCAN", "starting_structure": "a guess, made by putting other elements into another crystal's structure, and relaxing or resizing it with learned potentials"}, "values": {"band_gap_eV": 0.31, "gap_type": "indirect", "valence_top_at": "near k = (0.19, 0, 0.1)", "conduction_bottom_at": "near k = (0.32, 0, −0.4)", "least_direct_gap_eV": 0.47, "least_direct_gap_at": "near k = (0.28, 0, −0.38)", "band_gap_with_spin_orbit_eV": 0.31, "least_direct_gap_with_spin_orbit_eV": 0.47}, "ground_state": {"method": "r²SCAN", "program": "dft", "energy_above_hull_meV_per_atom": 0, "band_gap_eV": 0.07, "magnetic_order": "none"}, "notes_on_the_results": {"notes": ["At their nearest, the two edges' k-points lie 0.22 Å⁻¹ apart."]}, "run_times": {"this_property": ["HSE06 single point with band energies, 9 runs (12 atoms): from 24 s (30 k-points, bands at 7 k-points) to 49 s (81 k-points, bands at 9 k-points) on 16 vCPUs (AMD EPYC), summing to 5.7 min.", "HSE06 single point, 3 runs (12 atoms): from 74 s (30 k-points) to 2.6 min (54 k-points) on 16 vCPUs (AMD EPYC), summing to 6.1 min.", "r²SCAN+SOC single point with band energies (12 atoms, 60 k-points, with a search for the band edges over many further k-points): 25 s on 16 vCPUs (AMD EPYC).", "HSE06+SOC single point with band energies, 3 runs (12 atoms, 54 k-points): from 3.5 min (bands at 9 k-points) to 5.4 min (bands at 5 k-points) on 32 vCPUs, summing to 13 min.", "Together these used 10 vCPU-hours."]}}